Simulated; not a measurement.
{"material": "Cmmm Nb₅B₆(010) on Fm-3m CaF₂(111)", "family": "metals on semiconductors and insulators", "design": {"substrate": "CaF2", "film": "Nb5B6", "fit": 1}, "method": "One abrupt interface between two stoichiometric slabs in vacuum, at 0 K, with the film strained to the substrate. Indices are on the axes of each space group's standard setting. Each crystal was relaxed beforehand in r²SCAN+rVV10 in VASP. The learned potential PET-MAD ranked its faces and endings, and with D3 chose the arrangement, and but for magnetic metals and some other magnets set the film's thinning and inner displacements and each slab's far face, which DFT holds as they are. r²SCAN+rVV10 in our DFT code (PAW, 480 eV, dipole correction) relaxed up to 6 Å on each side of the interface, and the same atoms of each slab alone, for up to three pairs of endings. The values are those of the pair with the highest work of separation less the cost of its two cuts, which is the potential's less what the bare slabs gain in DFT. Band edges are those of the unstrained bulk crystals in HSE06, plus any spin–orbit shift from r²SCAN in VASP, lined up by the atoms' potentials in each slab's middle, and followed to the interface along any field there.", "check_against_measurements": {"summary": "The barriers were compared with published measurements on 249 pairs, whatever face was measured and with a pair's two barriers related by its measured gap, and were 0.45 eV off for electrons and 0.53 for holes (root mean square), with the largest misses on wide gaps. Their differences between two substrates under one metal beat predicting none, though for electrons only narrowly without the gaps of over 5 eV, but those between two metals on one substrate didn't: they were 0.44 eV off against 0.38, though 70% of those measured at 0.2 eV or more had the right sign. The works were compared with those of 62 pairs, mostly from liquid drops on ceramics or glass and then raised by 28% (the median by which the solid metals' calculated surface energies exceed their liquids' measured surface tensions), and were 0.76 J/m² too high on average, most of all on nitrides, SiC and diamond, and their differences were worse than predicting none (1.04 against 0.54 J/m²). The dipole is unchecked. Where two metals' barriers were calculated to differ by 0.65 eV or more, the measured difference was typically a third of that, so a ranking of metals is the calculation's, and may not hold in real contacts. The 25 electron barriers that were calculated at 0.6 eV or less, with 1.5 eV or more for holes, were 0.5 eV too low on average. About a fifth of the library was added after this comparison: most of its magnets, ordered alloys and semimetals, every crystal of over 24 atoms, and those with Pr, Nd or a noble gas. Eleven electron barriers with those metals, seven of them Cr's, were then 0.77 eV off, or 0.43 without Cr on BN, which was 2.2 eV too low. Three more were stopped unfinished.", "properties": {"electron barrier": {"bar": "missed, with an error in a change of substrate of 0.63 eV, against a bar of 0.40 and 1.31 for predicting no change", "least_change_taken_as_resolved": "0.65 eV"}, "hole barrier": {"bar": "missed, with an error in a change of substrate of 0.80 eV, against a bar of 0.40 and 1.71 for predicting no change", "least_change_taken_as_resolved": "0.8 eV"}}, "failed": {"a barrier's change between two metals on one substrate": "an error of 0.44 eV, against a bar of 0.40 and 0.38 for predicting no change", "work of separation": "an error in a change of 1.04 J/m², against a bar of 0.45 and 0.54 for predicting no change"}}, "known_limit": "Against measurements of liquid metals on crystals with a gap, this method's works of separation did worse than predicting no change. They are those of ideal, clean faces, and can be many times the measured ones, above all on diamond, SiC and nitrides. Our DFT code often warns that a k-mesh, which is shifted off Γ, lacks the crystal's symmetry. For 107 bulk crystals with that warning, the HSE06 gaps were within 0.1 eV of VASP's. Its effect on the slabs is untested.", "warnings": ["Nothing tests how far the two crystals would react in time, or whether this interface could be grown. Other faces, endings or oxygen contents can give very different values."], "substrate": {"formula": "CaF2", "space_group": "Fm-3m", "lattice_lengths_A": [5.427, 5.427, 5.427], "face": "(111)", "cells_in_the_ending": 1, "outer_planes_before_relaxing": "F, Ca at 0.8 Å, F at 1.6 Å", "on_the_relaxed_bare_face": "each element's outermost atom lies at a depth of 0.0 Å for F and 0.8 Å for Ca", "hse06_gap_eV": 9.49, "r2scan_rvv10_gap_without_spin_orbit_coupling_eV": 7.94, "spin_orbit_coupling_included": false, "bare_ionisation_energy_eV": 9.67, "bare_electron_affinity_eV": 0.18}, "film": {"formula": "Nb5B6", "space_group": "Cmmm", "lattice_lengths_A": [3.152, 22.757, 3.299], "face": "(010)", "cells_in_the_ending": 1, "outer_planes_before_relaxing": "Nb, B at 0.7 Å, B at 1.7 Å, Nb at 2.6 Å", "on_the_relaxed_bare_face": "each element's outermost atom lies at a depth of 0.0 Å for Nb and 0.7 Å for B", "note": "The lattice lengths are the unstrained crystal's, and the bare levels the strained film's.", "bare_work_function_eV": 3.95}, "fit": "6 cells of Nb₅B₆(010) on 5 of CaF₂(111), with [001] along [1-21], in 63.8 Å² and 222 atoms; the film is strained by +1.5% and +0.7% in the plane and −0.3% along its normal", "values": {"electron_barrier_eV": 1.95, "hole_barrier_eV": 7.54, "work_of_separation_J_per_m2": 1.04, "shortest_distance_across_A": 2.27, "interface_dipole_eV": 1.83}, "standard_errors": {"electron_barrier_eV": 0.03, "hole_barrier_eV": 0.03, "interface_dipole_eV": 0.02}, "definitions": {"electron_barrier_eV": "The substrate's conduction edge less the Fermi level.", "hole_barrier_eV": "The Fermi level less the substrate's valence edge.", "work_of_separation_J_per_m2": "The energy to part the interface into two relaxed slabs, with the film still strained.", "shortest_distance_across_A": "The shortest distance between an atom of the substrate and one of the film.", "interface_dipole_eV": "How far joining raises the film's levels against the substrate's, from where a common vacuum level puts them.", "standard_errors": "Rough allowances for tied endings, a field in a slab, charge in r²SCAN's bands or a semimetal's gap on the k-mesh. They aren't statistical, and leave out the method's own error."}, "search": ["the learned potential PET-MAD, with D3's dispersion, relaxed 32 placings of 2 pairs of endings, and has a work of separation of 1.24 J/m² for this one", "CaF₂ ends, before relaxing and in one cell of its face, in F, Ca at 0.8 Å, F at 1.6 Å", "Nb₅B₆ ends, before relaxing and in one cell of its face, in Nb, B at 0.7 Å, B at 1.7 Å, Nb at 2.6 Å"], "other_endings": ["in the same DFT with Nb₅B₆ ending in Nb, B at 0.7 Å, B at 1.8 Å, Nb at 2.5 Å, which ranks 0.03 J/m² behind: electron barrier 1.90 eV, hole barrier 7.60 eV, dipole +1.86 eV and work of separation 1.04 J/m², with a bare work function of 3.93 eV for Nb₅B₆ and Nb–F nearest across (its joined cell's furthest atom, of F, moved 0.22 Å)", "another pair of endings ties with the first, in this ranking or in the potential's alone, so its values could have come first"], "bonding": "shortest distance across 2.27 Å (Nb–F, the film's atom first); contacts within 1.17 times their covalent radii and 0.7 Å of both atoms' shortest: Nb–F 9.4 per nm² at 2.27–2.48 Å", "structure": {"cell_A": [[0.0, 6.647, 0.0], [-9.593, -3.323, 0.0], [0.0, 0.0, 53.76]], "symbols": "F Ca F F Ca F F Ca F F Ca F F Ca F F Ca F F Ca F F Ca F F Ca F F Ca F F Ca F F Ca F F Ca F F Ca F F Ca F F Ca F F Ca F F Ca F F Ca F F Ca F F Ca F F Ca F F Ca F F Ca F F Ca F F Ca F F Ca F F Ca F F Ca F F Ca F Nb B B Nb Nb B B Nb B B Nb Nb B B Nb Nb B B Nb B B Nb Nb B B Nb Nb B B Nb B B Nb Nb B B Nb Nb B B Nb B B Nb Nb B B Nb Nb B B Nb B B Nb Nb B B Nb Nb B B Nb B B Nb Nb B B Nb Nb B B Nb B B Nb Nb B B Nb Nb B B Nb B B Nb Nb B B Nb Nb B B Nb B B Nb Nb B B Nb Nb B B Nb B B Nb Nb B B Nb Nb B B Nb B B Nb Nb B B Nb Nb B B Nb B B Nb", "substrate_atoms": 90, "positions_from_the_learned_potential_A": [[-7.67, 0.0, 6.83], [-5.75, 1.11, 7.64], [-7.67, 2.22, 8.43], [-5.76, 1.11, 9.97], [-7.68, 2.21, 10.75], [-7.67, -0.0, 11.54], [-7.67, 2.22, 13.11], [-7.67, 0.0, 13.9], [-5.76, 1.11, 14.68], [-7.67, 0.0, 16.25], [-5.76, 1.11, 17.03], [-7.67, 2.22, 17.81], [-5.75, 1.11, 19.44], [-7.68, 2.22, 20.11], [-7.67, 0.01, 20.97], [-7.68, 2.18, 22.62], [-7.64, -0.02, 23.22], [-5.61, 1.13, 24.14], [-3.83, 0.0, 6.83], [-1.92, 1.11, 7.64], [-3.83, 2.22, 8.43], [-1.92, 1.11, 9.97], [-3.84, 2.21, 10.75], [-3.84, -0.0, 11.54], [-3.84, 2.22, 13.11], [-3.84, 0.0, 13.9], [-1.92, 1.11, 14.68], [-3.84, 0.0, 16.25], [-1.92, 1.11, 17.03], [-3.84, 2.22, 17.81], [-1.91, 1.11, 19.44], [-3.84, 2.21, 20.12], [-3.81, -0.01, 21.02], [-3.83, 2.23, 22.56], [-3.79, -0.01, 23.3], [-1.85, 1.15, 24.03], [-5.75, 3.33, 6.83], [-3.84, 4.43, 7.64], [-5.75, -1.11, 8.43], [-3.84, 4.43, 9.97], [-5.76, -1.11, 10.75], [-5.76, 3.32, 11.54], [-5.76, -1.11, 13.11], [-5.76, 3.32, 13.9], [-3.84, 4.43, 14.68], [-5.76, 3.32, 16.25], [-3.84, 4.43, 17.03], [-5.76, -1.11, 17.81], [-3.84, 4.43, 19.44], [-5.75, -1.11, 20.12], [-5.78, 3.32, 21.02], [-5.75, -1.09, 22.55], [-5.79, 3.31, 23.31], [-3.98, 4.46, 24.13], [-9.59, -3.32, 6.83], [-7.67, -2.22, 7.64], [-9.59, -1.11, 8.43], [-7.67, -2.22, 9.97], [-0.0, 2.21, 10.75], [-9.59, 3.32, 11.54], [-9.59, -1.11, 13.11], [0.0, 0.0, 13.9], [-7.67, -2.22, 14.68], [0.0, 0.0, 16.25], [-7.67, -2.22, 17.03], [-9.59, -1.11, 17.81], [-7.68, -2.22, 19.44], [-0.0, 2.22, 20.12], [-9.59, -3.32, 21.04], [-9.59, -1.04, 22.54], [-9.59, 3.31, 23.32], [-7.73, -2.18, 24.03], [-1.91, 3.33, 6.83], [-9.59, 1.11, 7.64], [-1.91, 5.54, 8.43], [-9.59, 1.11, 9.97], [-1.92, 5.54, 10.75], [-1.92, 3.32, 11.54], [-1.92, 5.54, 13.11], [-1.92, 3.32, 13.9], [-9.59, 1.11, 14.68], [-1.92, 3.32, 16.25], [0.0, 4.43, 17.03], [-1.92, 5.54, 17.81], [-9.59, 1.12, 19.44], [-1.92, 5.54, 20.11], [-1.93, 3.33, 20.97], [-1.89, 5.5, 22.63], [-1.95, 3.31, 23.23], [-9.57, 1.17, 24.33], [-9.57, 2.91, 46.93], [-1.58, 4.57, 46.22], [-3.18, 4.58, 45.22], [-1.58, -0.41, 44.49], [-9.57, 1.25, 42.66], [-1.58, -0.41, 41.94], [-9.57, 2.92, 40.98], [-1.58, 4.58, 40.08], [-3.18, -0.41, 39.18], [-1.58, -0.41, 38.22], [-9.57, 1.25, 37.49], [-1.58, -0.41, 35.67], [-9.57, 1.25, 34.94], [-1.58, 4.58, 33.89], [-9.57, 2.92, 33.15], [-1.58, 4.58, 31.33], [-9.57, 2.92, 30.61], [-1.58, -0.41, 29.65], [-9.57, 1.26, 28.77], [-1.58, -0.39, 27.85], [-3.17, -0.41, 26.9], [-1.46, 4.56, 26.27], [-9.57, -0.41, 46.93], [-1.58, 1.25, 46.22], [-3.18, 1.25, 45.22], [-1.58, 2.91, 44.49], [-9.57, -2.07, 42.66], [-1.58, 2.92, 41.94], [-9.57, -0.41, 40.98], [-1.58, 1.25, 40.08], [-3.18, 2.92, 39.18], [-1.58, 2.92, 38.22], [-9.57, -2.07, 37.49], [-1.58, 2.92, 35.67], [-9.57, -2.07, 34.94], [-1.58, 1.25, 33.89], [-9.57, -0.41, 33.15], [-1.58, 1.25, 31.33], [-9.57, -0.41, 30.61], [-1.58, 2.91, 29.66], [-9.57, -2.08, 28.74], [-1.58, 2.9, 27.87], [-3.18, 2.9, 26.92], [-1.62, 1.26, 26.2], [-3.18, -0.41, 46.93], [-4.78, 4.57, 46.22], [-6.37, -2.07, 45.22], [-4.77, -0.41, 44.49], [-3.18, 4.58, 42.66], [-4.77, -0.41, 41.94], [-3.18, -0.41, 40.98], [-4.77, 4.58, 40.08], [-6.37, -0.41, 39.18], [-4.77, -0.41, 38.22], [-3.18, 4.58, 37.49], [-4.77, -0.41, 35.67], [-3.18, 4.58, 34.94], [-4.77, 4.58, 33.89], [-3.18, -0.41, 33.15], [-4.77, 4.58, 31.33], [-3.18, -0.41, 30.61], [-4.78, -0.41, 29.65], [-3.18, 4.58, 28.74], [-4.78, -0.41, 27.85], [-6.38, -0.43, 26.92], [-4.7, 4.57, 26.22], [-3.18, 2.91, 46.93], [-4.78, 1.25, 46.22], [-6.37, 1.25, 45.22], [-4.77, 2.91, 44.49], [-3.18, 1.25, 42.66], [-4.77, 2.92, 41.94], [-3.18, 2.92, 40.98], [-4.77, 1.25, 40.08], [-6.37, 2.92, 39.18], [-4.77, 2.92, 38.22], [-3.18, 1.25, 37.49], [-4.77, 2.92, 35.67], [-3.18, 1.25, 34.94], [-4.77, 1.25, 33.89], [-3.18, 2.92, 33.15], [-4.77, 1.25, 31.33], [-3.18, 2.91, 30.61], [-4.78, 2.91, 29.65], [-3.18, 1.25, 28.74], [-4.78, 2.91, 27.85], [-6.39, 2.92, 26.9], [-4.86, 1.24, 26.22], [-6.38, -0.41, 46.93], [-7.97, -2.07, 46.22], [-9.57, -2.07, 45.22], [-7.97, -0.41, 44.49], [-6.37, -2.07, 42.66], [-7.97, -0.41, 41.94], [-6.37, -0.41, 40.98], [-7.97, -2.07, 40.08], [-9.57, -0.41, 39.18], [-7.97, -0.41, 38.22], [-6.37, -2.07, 37.49], [-7.97, -0.41, 35.67], [-6.37, -2.07, 34.94], [-7.97, -2.07, 33.89], [-6.37, -0.41, 33.15], [-7.97, -2.07, 31.33], [-6.37, -0.41, 30.61], [-7.97, -0.41, 29.66], [-6.38, -2.07, 28.74], [-7.98, -0.42, 27.86], [-9.58, -0.46, 26.97], [-7.93, -2.06, 26.2], [-6.38, 2.91, 46.93], [-7.97, 1.25, 46.22], [-9.57, 1.25, 45.22], [-7.97, 2.91, 44.49], [-6.37, 1.25, 42.66], [-7.97, 2.92, 41.94], [-6.37, 2.92, 40.98], [-7.97, 1.25, 40.08], [-9.57, 2.92, 39.18], [-7.97, 2.92, 38.22], [-6.37, 1.25, 37.49], [-7.97, 2.92, 35.67], [-6.37, 1.25, 34.94], [-7.97, 1.25, 33.89], [-6.37, 2.92, 33.15], [-7.97, 1.25, 31.33], [-6.37, 2.92, 30.61], [-7.97, 2.92, 29.65], [-6.37, 1.25, 28.75], [-7.98, 2.93, 27.85], [-9.57, 2.97, 26.92], [-8.09, 1.24, 26.27]], "relaxed_positions_A": [[-7.67, 0.0, 6.83], [-5.75, 1.11, 7.64], [-7.67, 2.22, 8.43], [-5.76, 1.11, 9.97], [-7.68, 2.21, 10.75], [-7.67, -0.0, 11.54], [-7.67, 2.22, 13.11], [-7.67, 0.0, 13.9], [-5.76, 1.11, 14.68], [-7.67, 0.0, 16.25], [-5.76, 1.11, 17.03], [-7.67, 2.22, 17.81], [-5.75, 1.11, 19.38], [-7.68, 2.21, 20.16], [-7.67, -0.0, 20.91], [-7.69, 2.15, 22.53], [-7.64, -0.03, 23.27], [-5.57, 1.14, 24.05], [-3.83, 0.0, 6.83], [-1.92, 1.11, 7.64], [-3.83, 2.22, 8.43], [-1.92, 1.11, 9.97], [-3.84, 2.21, 10.75], [-3.84, -0.0, 11.54], [-3.84, 2.22, 13.11], [-3.84, 0.0, 13.9], [-1.92, 1.11, 14.68], [-3.84, 0.0, 16.25], [-1.92, 1.11, 17.03], [-3.84, 2.22, 17.81], [-1.91, 1.1, 19.38], [-3.84, 2.21, 20.15], [-3.81, -0.01, 20.94], [-3.83, 2.23, 22.47], [-3.78, -0.04, 23.27], [-1.88, 1.12, 23.96], [-5.75, 3.33, 6.83], [-3.84, 4.43, 7.64], [-5.75, -1.11, 8.43], [-3.84, 4.43, 9.97], [-5.76, -1.11, 10.75], [-5.76, 3.32, 11.54], [-5.76, -1.11, 13.11], [-5.76, 3.32, 13.9], [-3.84, 4.43, 14.68], [-5.76, 3.32, 16.25], [-3.84, 4.43, 17.03], [-5.76, -1.11, 17.81], [-3.84, 4.43, 19.38], [-5.75, -1.11, 20.15], [-5.78, 3.31, 20.94], [-5.76, -1.09, 22.47], [-5.81, 3.28, 23.27], [-4.02, 4.46, 24.05], [-9.59, -3.32, 6.83], [-7.67, -2.22, 7.64], [-9.59, -1.11, 8.43], [-7.67, -2.22, 9.97], [-0.0, 2.21, 10.75], [-9.59, 3.32, 11.54], [-9.59, -1.11, 13.11], [0.0, 0.0, 13.9], [-7.67, -2.22, 14.68], [0.0, 0.0, 16.25], [-7.67, -2.22, 17.03], [-9.59, -1.11, 17.81], [-7.68, -2.23, 19.38], [0.0, 2.21, 20.17], [-9.59, -3.31, 20.99], [-9.59, -1.02, 22.51], [-9.59, 3.31, 23.36], [-7.7, -2.2, 23.96], [-1.91, 3.33, 6.83], [-9.59, 1.11, 7.64], [-1.91, 5.54, 8.43], [-9.59, 1.11, 9.97], [-1.92, 5.54, 10.75], [-1.92, 3.32, 11.54], [-1.92, 5.54, 13.11], [-1.92, 3.32, 13.9], [-9.59, 1.11, 14.68], [-1.92, 3.32, 16.25], [0.0, 4.43, 17.03], [-1.92, 5.54, 17.81], [-9.59, 1.12, 19.38], [-1.91, 5.53, 20.16], [-1.92, 3.32, 20.91], [-1.89, 5.47, 22.53], [-1.95, 3.29, 23.27], [-9.59, 1.19, 24.3], [-9.58, 2.92, 46.94], [-1.59, 4.58, 46.23], [-3.18, 4.58, 45.24], [-1.58, -0.4, 44.5], [-9.58, 1.26, 42.67], [-1.58, -0.4, 41.96], [-9.58, 2.92, 40.99], [-1.58, 4.58, 40.09], [-3.18, -0.4, 39.2], [-1.58, -0.4, 38.23], [-9.58, 1.26, 37.5], [-1.58, -0.4, 35.68], [-9.58, 1.26, 34.95], [-1.58, 4.58, 33.9], [-9.58, 2.92, 33.16], [-1.58, 4.58, 31.34], [-9.58, 2.93, 30.62], [-1.59, -0.4, 29.66], [-9.58, 1.27, 28.77], [-1.59, -0.39, 27.82], [-3.18, -0.39, 26.89], [-1.49, 4.58, 26.26], [-9.58, -0.4, 46.94], [-1.59, 1.26, 46.23], [-3.18, 1.26, 45.24], [-1.58, 2.92, 44.5], [-9.58, -2.06, 42.67], [-1.58, 2.92, 41.96], [-9.58, -0.4, 40.99], [-1.58, 1.26, 40.09], [-3.18, 2.92, 39.2], [-1.58, 2.92, 38.23], [-9.58, -2.06, 37.5], [-1.58, 2.92, 35.68], [-9.58, -2.06, 34.95], [-1.58, 1.26, 33.9], [-9.58, -0.4, 33.16], [-1.58, 1.26, 31.34], [-9.58, -0.4, 30.62], [-1.59, 2.92, 29.66], [-9.58, -2.06, 28.76], [-1.59, 2.92, 27.83], [-3.18, 2.91, 26.9], [-1.62, 1.27, 26.21], [-3.18, -0.4, 46.94], [-4.78, 4.58, 46.23], [-6.38, -2.06, 45.24], [-4.78, -0.4, 44.5], [-3.18, 4.59, 42.67], [-4.78, -0.4, 41.96], [-3.18, -0.4, 40.99], [-4.78, 4.58, 40.09], [-6.38, -0.4, 39.2], [-4.78, -0.4, 38.23], [-3.18, 4.58, 37.5], [-4.78, -0.4, 35.68], [-3.18, 4.58, 34.95], [-4.78, 4.58, 33.9], [-3.18, -0.4, 33.16], [-4.78, 4.58, 31.34], [-3.18, -0.4, 30.61], [-4.78, -0.4, 29.66], [-3.19, 4.59, 28.77], [-4.78, -0.4, 27.81], [-6.38, -0.41, 26.91], [-4.72, 4.58, 26.21], [-3.18, 2.92, 46.94], [-4.78, 1.26, 46.23], [-6.38, 1.26, 45.24], [-4.78, 2.92, 44.5], [-3.18, 1.26, 42.67], [-4.78, 2.92, 41.96], [-3.18, 2.92, 40.99], [-4.78, 1.26, 40.09], [-6.38, 2.92, 39.2], [-4.78, 2.92, 38.23], [-3.18, 1.26, 37.5], [-4.78, 2.92, 35.68], [-3.18, 1.26, 34.95], [-4.78, 1.26, 33.9], [-3.18, 2.92, 33.16], [-4.78, 1.26, 31.34], [-3.18, 2.92, 30.61], [-4.78, 2.92, 29.66], [-3.18, 1.26, 28.76], [-4.78, 2.92, 27.81], [-6.39, 2.93, 26.88], [-4.85, 1.26, 26.21], [-6.38, -0.4, 46.94], [-7.98, -2.07, 46.23], [-9.58, -2.06, 45.24], [-7.98, -0.4, 44.5], [-6.38, -2.06, 42.67], [-7.98, -0.4, 41.96], [-6.38, -0.4, 40.99], [-7.98, -2.06, 40.09], [-9.58, -0.4, 39.2], [-7.98, -0.4, 38.23], [-6.38, -2.06, 37.5], [-7.98, -0.4, 35.68], [-6.38, -2.06, 34.95], [-7.98, -2.06, 33.9], [-6.38, -0.4, 33.16], [-7.98, -2.06, 31.34], [-6.38, -0.4, 30.61], [-7.98, -0.4, 29.66], [-6.39, -2.06, 28.76], [-7.97, -0.4, 27.83], [-9.58, -0.46, 26.93], [-7.95, -2.05, 26.21], [-6.38, 2.92, 46.94], [-7.98, 1.26, 46.23], [-9.58, 1.26, 45.24], [-7.98, 2.92, 44.5], [-6.38, 1.26, 42.67], [-7.98, 2.92, 41.96], [-6.38, 2.92, 40.99], [-7.98, 1.26, 40.09], [-9.58, 2.92, 39.2], [-7.98, 2.92, 38.23], [-6.38, 1.26, 37.5], [-7.98, 2.92, 35.68], [-6.38, 1.26, 34.95], [-7.98, 1.26, 33.9], [-6.38, 2.92, 33.16], [-7.98, 1.26, 31.34], [-6.38, 2.92, 30.61], [-7.98, 2.92, 29.66], [-6.37, 1.26, 28.77], [-7.98, 2.93, 27.82], [-9.58, 2.99, 26.88], [-8.07, 1.26, 26.26]], "largest_force_eV_per_A": 0.011}, "run_times": ["structure search with the learned potential PET-MAD and D3 (222 atoms): 282 s on 16 vCPUs (Intel Xeon).", "r²SCAN+rVV10 potentials and edges of a bulk crystal in our DFT code (3 atoms): 9 s on 16 vCPUs (Intel Xeon).", "HSE06 band edges of a bulk crystal in our DFT code (3 atoms): 5 s on 16 vCPUs (Intel Xeon).", "r²SCAN+rVV10 relaxation of a slab in our DFT code, 2 runs (222 atoms): 3,836 to 5,249 s each on 16 vCPUs (Intel Xeon).", "r²SCAN+rVV10 relaxation of a slab in our DFT code, 5 runs (90 to 222 atoms): 114 to 978 s each on 16 vCPUs (Intel Xeon).", "r²SCAN+rVV10 single point of a slab in our DFT code, 2 runs (222 atoms): 415 to 493 s each on 60 vCPUs (AMD EPYC, Intel Xeon).", "r²SCAN+rVV10 single point of a slab in our DFT code, 3 runs (90 to 132 atoms): 104 to 358 s each on 16 vCPUs (Intel Xeon)."]}